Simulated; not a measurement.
{"series": "Core-level shifts of the host's atoms around a guest on a site of La in hexagonal La₂O₃", "what_changes": "the guest and the charge, and with them at times the shape or the kind of site", "about": "These values are gathered from the members' own records, and the series may have further members that aren't given here. A pair of members is compared in the methods that have both. The methods disagree on it if two put it in opposite orders, each by more than any stated margin, and it's otherwise too close to tell if one is within that margin. Signs are counted likewise. A percentage is null where the mean size is within the margin. Agreement between methods doesn't show that they're right.", "quantities": [{"quantity": "the O 1s shift of any O that is bonded to H, or else of the defect's own O, or else of the one whose bonds it changes most, or if our count of bonds finds none, of the one within 5.5 Å that has the largest initial-state shift, against its own site in the perfect crystal (or, if it's on none, the mean of the sites), in eV", "methods_and_checks": ["Each is a ΔSCF shift in VASP, with a whole core hole, on r²SCAN's structure in a cell of 120 sites, and is positive for a higher binding energy. A small v is a vacancy. This method missed its lab check: r²SCAN's shifts of hosts' atoms were a mean 56% off those measured for the same bonds at surfaces, at interfaces and in films, mostly too large at charged defects and too small at neutral ones, and its shifts of guests were 89% off. That of Si–H in silicon had the wrong sign, and no metal's line was checked."], "members": [{"member": "Al_La(0)", "note": "The O is on or near a site of its own, 1.8 Å from the nearest part of the defect, and has 1 Al at 1.79 Å and 3 La at 2.54 to 2.65 Å. Another O shifts the other way, by -0.26 eV in r²SCAN.", "r²SCAN": 0.38, "HSE06": 0.39}, {"member": "Bi_La(+2)", "note": "The O is on or near a site of its own, 2.2 Å from the nearest part of the defect, and has 1 Bi at 2.21 Å and 5 La at 2.65 to 3.25 Å. The empty site of O is of kind 2 of 2, which has 4 La at 2.37 to 2.45 Å in the perfect crystal.", "r²SCAN": 0.91, "HSE06": 0.95, "PBEsol": 0.83}, {"member": "Bi_La(-2)", "note": "The O is on or near a site of its own, 2.5 Å from the nearest part of the defect, and has 1 Bi at 2.48 Å and 5 La at 2.54 to 2.77 Å. Another O shifts the other way, by -0.66 eV in r²SCAN. In the search for starts, the same atoms had a lower state as another defect, so this one is metastable.", "r²SCAN": 0.05, "HSE06": 0.03, "PBEsol": 0.08}, {"member": "Bi_La(0)", "note": "The O is on or near a site of its own, 2.2 Å from the nearest part of the defect, and has 1 Bi at 2.20 Å and 3 La at 2.41 Å.", "r²SCAN": 0.35, "HSE06": 0.38, "PBEsol": 0.29}, {"member": "C_La(+1)", "note": "The O is on or near a site of its own, 1.3 Å from the nearest part of the defect, and has 1 C at 1.31 Å and 3 La at 2.68 to 2.98 Å. The empty site of O is of kind 2 of 2, which has 4 La at 2.37 to 2.45 Å in the perfect crystal.", "r²SCAN": 2.51, "HSE06": 2.53, "PBEsol": 2.24}, {"member": "Cr_La(+3)", "note": "The O is on or near a site of its own, 1.6 Å from the nearest part of the defect, and has 1 Cr at 1.65 Å and 3 La at 2.76 to 3.23 Å. With the hole the lowest empty level lies only 0.15 eV in r²SCAN and 0.17 eV in PBEsol above the highest filled one, at this k-point. So some charge may have fallen towards that hole, or another final state may lie close by, and this shift is less sure.", "r²SCAN": 2.53, "HSE06": 2.87, "PBEsol": 2.3}, {"member": "Cu_La(-2)", "note": "The O is on or near a site of its own, 1.8 Å from the nearest part of the defect, and has 1 Cu at 1.85 Å and 3 La at 2.39 to 2.46 Å. Another O shifts the other way, by -0.61 eV in r²SCAN.", "r²SCAN": 0.22, "HSE06": 0.17, "PBEsol": 0.23}, {"member": "Cu_La(0)", "note": "The O is on or near a site of its own, 1.9 Å from the nearest part of the defect, and has 1 Cu at 1.90 Å and 5 La at 2.67 to 3.25 Å. Another O shifts the other way, by -0.47 eV in r²SCAN.", "r²SCAN": 0.63, "HSE06": 0.69, "PBEsol": 0.58}, {"member": "Ge_La(+1)", "note": "The O is on or near a site of its own, 1.8 Å from the nearest part of the defect, and has 1 Ge at 1.78 Å and 3 La at 2.59 to 2.80 Å.", "r²SCAN": 1.3, "HSE06": 1.34, "PBEsol": 1.18}, {"member": "Ge_La(-1)", "note": "The O is on or near a site of its own, 1.9 Å from the nearest part of the defect, and has 1 Ge at 1.91 Å and 3 La at 2.48 to 2.62 Å. Another O shifts the other way, by -0.56 eV in r²SCAN.", "r²SCAN": 0.36, "HSE06": 0.36, "PBEsol": 0.29}, {"member": "Ge_La(-3)", "note": "The O is on or near a site of its own, 2.1 Å from the nearest part of the defect, and has 1 Ge at 2.09 Å and 5 La at 2.60 to 2.90 Å. Another O shifts the other way, by -0.77 eV in r²SCAN.", "HSE06": 0.27}, {"member": "Hf_La(+1)", "note": "The O is on or near a site of its own, 2.2 Å from the nearest part of the defect, and has 1 Hf at 2.17 Å and 4 La at 2.61 to 2.87 Å. The empty site of O is of kind 2 of 2, which has 4 La at 2.37 to 2.45 Å in the perfect crystal.", "r²SCAN": 0.53, "HSE06": 0.53, "PBEsol": 0.48}, {"member": "Sb_La(+2)", "note": "The O is on or near a site of its own, 2.1 Å from the nearest part of the defect, and has 1 Sb at 2.07 Å and 4 La at 2.63 to 2.92 Å. The empty site of O is of kind 2 of 2, which has 4 La at 2.37 to 2.45 Å in the perfect crystal.", "r²SCAN": 1.03, "HSE06": 1.05, "PBEsol": 0.93}, {"member": "Sb_La(-2)", "note": "The O is on or near a site of its own, 2.2 Å from the nearest part of the defect, and has 1 Sb at 2.17 Å, 5 La at 2.54 to 3.00 Å and 1 O at 2.78 Å. The empty site of O is of kind 2 of 2, which has 4 La at 2.37 to 2.45 Å in the perfect crystal. Another O shifts the other way, by -0.42 eV in r²SCAN.", "r²SCAN": 0.68, "HSE06": 0.66, "PBEsol": 0.64}, {"member": "Sb_La(0)", "note": "The O is on or near a site of its own, 2.1 Å from the nearest part of the defect, and has 1 Sb at 2.05 Å and 3 La at 2.43 Å.", "r²SCAN": 0.6, "HSE06": 0.64, "PBEsol": 0.52}, {"member": "Sc_La(0)", "note": "The O is on or near a site of its own, 2.0 Å from the nearest part of the defect, and has 1 Sc at 2.02 Å and 3 La at 2.38 Å.", "r²SCAN": 0.43, "HSE06": 0.45, "PBEsol": 0.41}, {"member": "Si_La(+1)", "note": "The O is on or near a site of its own, 1.6 Å from the nearest part of the defect, and has 1 Si at 1.65 Å and 3 La at 2.66 to 2.81 Å.", "r²SCAN": 1.19, "HSE06": 1.2, "PBEsol": 1.05}, {"member": "Si_La(-1)", "note": "The O is on or near a site of its own, 1.7 Å from the nearest part of the defect, and has 1 Si at 1.73 Å and 3 La at 2.51 to 2.75 Å. Another O's initial-state shift in r²SCAN is the other way, -0.48 eV against this one's +0.38.", "r²SCAN": 0.6, "HSE06": 0.58, "PBEsol": 0.51}, {"member": "Sn_La(+1)", "note": "The O is on or near a site of its own, 2.2 Å from the nearest part of the defect, and has 1 Sn at 2.19 Å and 4 La at 2.61 to 2.86 Å. The empty site of O is of kind 2 of 2, which has 4 La at 2.37 to 2.45 Å in the perfect crystal.", "r²SCAN": 0.54, "HSE06": 0.54, "PBEsol": 0.48}, {"member": "Sn_La(-1)", "note": "The O is on or near a site of its own, 2.2 Å from the nearest part of the defect, and has 1 Sn at 2.19 Å and 3 La at 2.39 Å. Another O shifts the other way, by -0.35 eV in r²SCAN.", "r²SCAN": 0.07, "HSE06": 0.07, "PBEsol": 0.02}, {"member": "Sr_La(-1)", "note": "The O is on or near a site of its own, 2.4 Å from the nearest part of the defect, and has 3 La at 2.33 to 2.41 Å and 1 Sr at 2.44 Å.", "HSE06": -0.3}, {"member": "Ti_La(+1)", "note": "The O is on or near a site of its own, 1.8 Å from the nearest part of the defect, and has 1 Ti at 1.83 Å and 3 La at 2.43 Å.", "r²SCAN": 1.33, "HSE06": 1.4, "PBEsol": 1.24}, {"member": "Ti_La(-1)", "note": "The O is on or near a site of its own, 2.0 Å from the nearest part of the defect, and has 1 Ti at 1.99 Å and 5 La at 2.67 to 3.13 Å. Another O shifts the other way, by -0.58 eV in r²SCAN. In the search for starts, another spin was too close to this closed shell to tell which is lower.", "r²SCAN": 0.41, "HSE06": 0.36, "PBEsol": 0.43}, {"member": "V_La(+2)", "note": "The O is on or near a site of its own, 1.7 Å from the nearest part of the defect, and has 1 V at 1.72 Å and 3 La at 2.68 to 2.95 Å.", "r²SCAN": 1.72, "HSE06": 1.83, "PBEsol": 1.53}, {"member": "Y_La(0)", "note": "The O is on or near a site of its own, 2.3 Å from the nearest part of the defect, and has 1 Y at 2.32 Å and 3 La at 2.35 Å.", "r²SCAN": 0.0, "HSE06": -0.01, "PBEsol": 0.0}, {"member": "Zn_La(-1)", "note": "The O is on or near a site of its own, 2.1 Å from the nearest part of the defect, and has 1 Zn at 2.14 Å and 4 La at 2.32 to 3.22 Å. Another O shifts the other way, by -0.34 eV in r²SCAN.", "r²SCAN": 0.01, "HSE06": 0.0, "PBEsol": 0.0}, {"member": "Zr_La(+1)", "note": "The O is on or near a site of its own, 2.2 Å from the nearest part of the defect, and has 1 Zr at 2.24 Å, 4 La at 2.60 to 2.79 Å and 2 O at 2.76 to 2.81 Å.", "r²SCAN": 0.3, "HSE06": 0.31}, {"member": "Zr_La(-1)", "note": "The O is on or near a site of its own, 2.1 Å from the nearest part of the defect, and has 1 Zr at 2.13 Å and 4 La at 2.74 to 2.75 Å. Another O shifts the other way, by -0.30 eV in r²SCAN.", "r²SCAN": 0.33, "HSE06": 0.3, "PBEsol": 0.33}]}]}